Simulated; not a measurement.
{"formula": "Rb2NbO2F3", "space_group": "Pnma", "property": "effective masses", "method": {"name": "r²SCAN without spin–orbit coupling or phonons, as the bare bands' conductivity masses, averaged over each edge's carriers at 300 K", "program": "The DFT code and BoltzTraP2 26.3.1", "known_error": "We have no test on bands as narrow as its holes', whose masses depend strongly on the functional, and whose real carriers often hop as small polarons, while in our tests the electrons' masses of 12 semiconductors were 8% off HSE06's."}, "notes": ["A carrier's mass is the harmonic mean over directions.", "The distance to the next band is the least at one k-point, among the states within 0.1 eV of the edge.", "Values are capped at 50 mₑ. A heavier mass is only rough, and the interpolation's noise can make it far too light.", "Coordinates of k are in the reciprocal axes of the conventional cell.", "The remaining notes are on the crystal's structure and ground state.", "In a wide-gap oxide of Ti, V, Nb, Ta, Mo or W, the gap in r²SCAN is typically 0 to 15% below the measured edge of absorption, by our tests."], "values": {"electron_mass_mₑ": 1.5, "electron_masses_by_direction_mₑ": {"along b": 0.49, "along a": "over 50", "along c": "over 50"}, "electron_density_of_states_mass_mₑ": 6.9, "effective_density_of_conduction_states_at_300_K_per_cm3": 4.5e+20, "conduction_bottom_at": "zone-boundary point k = (0.5, 0, 0)", "distance_to_the_next_conduction_band_eV": 0.0, "hole_mass_mₑ": 8.4, "hole_masses_by_direction_mₑ": {"along b": 2.8, "along c": "over 50", "along a": "over 50"}, "hole_density_of_states_mass_mₑ": 14, "effective_density_of_valence_states_at_300_K_per_cm3": 1.3e+21, "valence_top_at": "Γ", "distance_to_the_next_valence_band_eV": 0.0}, "structure": {"cell": {"a": 7.752, "b": 5.808, "c": 12.349}, "sites": [["Rb", "4c", 0.0092, 0.25, 0.2351], ["Rb", "4c", 0.1408, 0.25, 0.5819], ["Nb", "4c", 0.1302, 0.25, 0.9343], ["O", "4a", 0, 0, 0], ["O", "4c", 0.0292, 0.25, 0.8062], ["F", "4c", 0.2843, 0.25, 0.0821], ["F", "8d", 0.1883, 0.5171, 0.3919]], "relaxed_in": "r²SCAN", "starting_structure": "a guess, made by putting other elements into another crystal's structure, and relaxing or resizing it with learned potentials"}, "ground_state": {"method": "r²SCAN", "program": "dft", "energy_above_hull_meV_per_atom": 0, "magnetic_order": "none"}, "notes_on_the_results": {"notes": ["The conduction band comes within 0.02 eV of its bottom at the zone-boundary point k = (0.5, 0, 0.5) too.", "Electrons, whose edge lies at the zone-boundary point k = (0.5, 0, 0): 0.49 mₑ along b, 53 along a and 1400 along c, with a harmonic mean of 1.46. Their band comes within 0.02 eV of that edge at the zone-boundary point k = (0.5, 0, 0.5), where the gap counts as direct. Their density-of-states mass, with all bands and valleys, is 6.89 mₑ. Two bands meet at the edge, to within 5 meV.", "The valence band comes within 0.02 eV of its top at the zone-boundary point k = (0.5, 0, 0.5) too.", "Holes, whose edge lies at Γ: 2.83 mₑ along b, 790 along c and 1800 along a, with a harmonic mean of 8.44. Their band comes within 0.02 eV of that edge at the zone-boundary point k = (0.5, 0, 0.5), where the gap counts as direct. Their density-of-states mass, with all bands and valleys, is 14.2 mₑ. At the edge's own wavevector, the next band lies 0.01 eV lower. Among the states within 0.1 eV of the edge, that vertical distance falls to zero."]}, "run_times": {"this_property": ["r²SCAN single point with band energies, 5 runs (32 atoms, 16 k-points): from 13 s (bands at 28 k-points) to 78 s (bands at 320 k-points) on 16 vCPUs, summing to 3.5 min.", "r²SCAN single point with band energies (32 atoms, 16 k-points, bands at 2 k-points): 9 s on 4 vCPUs (AMD EPYC).", "BoltzTraP2, band interpolation and Boltzmann transport (32 atoms, 8 bands, 350 irreducible k-points): 5 s on 4 vCPUs (AMD EPYC).", "Together these used 57 vCPU-minutes."]}}